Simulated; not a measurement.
{"property": "local vibrational modes of a defect", "host": "4H-SiC", "formula": "SiC", "defect": "F on a site of C paired with Ti on a site of Si", "symbol": "F_C–Ti_Si", "charge": "-1", "space_group_of_the_host": "P6_3mc", "series": ["Local modes of F on a site of C paired with another defect, in 4H-SiC", "Local modes of F_C–Ti_Si in 4H-SiC, by charge", "Local modes of F_C–Ti_Si(-1) across hosts"], "method": "Every value is calculated by DFT, and not measured, in the plane-wave PAW program VASP 6.6.1, and is in the meta-GGA r²SCAN unless it's under another method's name. The cell has 96 sites, on the lattice of r²SCAN in our DFT code, with one mean-value k-point, a cutoff of 500 eV and the PAW files C_GW_new, F_GW_new, Si and Ti_sv_GW. Its charge has a uniform background, and its forces no correction for that. Each run began with a rough one in PBEsol, from neutral atoms, whose mismatch in charge can set off a BRMIX warning there. The form and spin that it starts from were the lowest at this charge in HSE06, in a search of many sites, shapes and spins in our DFT code, on an earlier build, in which this charge is stable for some Fermi levels. That leaves out states whose carrier spreads into the host's bands. Such a search misses a lower form in about 4% of cases. r²SCAN relaxed that start, and moved the light atom (F#1) by ±0.02 Å along three axes. The other force constants began as the perfect supercell's in r²SCAN, with guessed springs for new bonds. Those that a local mode needs were then calculated, by further moves along it, until at least 95% of it lay along calculated moves. That analysis is by our own code. To compare methods, the screened hybrid HSE06 and the GGAs PBEsol and RPBE were each set to relax the defect in that cell, and to move one light atom there along its stiffest axis. All keep that one lattice. Each method's own would change its values. There is no dispersion term, spin–orbit coupling, temperature or zero-point expansion of the lattice.", "lab_check": "For modes of heavier atoms, r²SCAN passed a check against 45 measured lines in semiconductors, with none in an oxide. It found no mode for one. Its harmonic values of the rest were 2.0% off on average and 9% at worst, and its changes between defects in one host were 8% off, with the right sign in 269 of the 270 that were over 3%. HSE06 was about 2% off, and PBEsol and RPBE 3 to 4% too low. Over both H and heavier atoms, 45 isotope shifts were 4.6% off. Most of the measured lines were read in abstracts, reviews and tables, and no mode in a gap of the host's bands was among them.", "known_error": "In 95 defects in oxides, nitrides and other crystals with wide gaps, a cell of about twice this size changed local modes by 0.5% on average and 2.6% at most, but for one that relaxed otherwise. A 2×2×2 k-mesh changed those of about 120 defects by 0.2% on average and 3% at most. Harder PAW files at 950 eV changed 115 defects' modes by 0.5% on average and 7% at most. Moving every atom changed three defects' by at most 0.2%. A mode near a band's edge can count as local in one cell and not in another, and one can be missed if it's weakly localised, above all in a gap, or if it lies mostly on a displaced neighbour. Under 1,000 cm⁻¹ HSE06's values, which come from its forces, are now and then rough. ", "definitions": "A local mode here lies outside the perfect crystal's phonon bands (over 1% above their top, or in a gap and 2.5% clear of them), and has at least 30% of its kinetic energy on the light atoms and their neighbours. The defect's other atoms may have modes of their own, which are given apart, and only where they were calculated and lie over 2% above the bands. The point group is that of the atoms within about 3 Å of the defect, to 0.05 Å. Modes that it makes degenerate are given as one, at their mean, since the cell's shape and its k-points can split them, and can lower the point group too. Wavenumbers are harmonic unless they're called anharmonic, and are for each element's commonest isotope. Whether a mode shows in infrared absorption or Raman scattering isn't calculated. A light atom's force constants and own wavenumbers are with every other atom held, along its three principal axes, and aren't lines of a spectrum. Its quartiles are those of the wavenumbers among which its kinetic energy along that axis is shared once all atoms move. Inside the host's bands these are rough, since they rest mostly on the perfect crystal's force constants, and are no sharp lines. A small v is a vacancy.", "structure_in_r²SCAN": {"shape": "One F lies 0.90 Å from a 4-fold site of C, with 1 Si at 1.60 Å and 1 Ti at 2.04 Å. One Ti lies 0.32 Å from a 4-fold site of Si, with 3 C at 2.00 to 2.13 Å and 1 F at 2.04 Å. Those two atoms are 2.04 Å apart.", "point_group": "C1", "atoms_Å": {"F#1": "0.000 0.000 0.000", "Si#2": "-0.021 -0.282 -1.579", "Ti#3": "-1.276 0.407 1.535"}, "largest_force_left_eV/Å": 0.006}, "electrons_in_r²SCAN": {"net_spin_μB": 0, "least_gap_within_one_spin_at_the_k_point_eV": 0.8, "energies_of_other_net_spins_above_it_unrelaxed_eV": {"2 μB": 0.34}}, "top_of_the_host's_phonon_bands_in_r²SCAN": "956 cm⁻¹, from the force constants of a perfect cell of 160 sites. Those lack the long-range field of the longest longitudinal optical waves, which may lie higher, or in a gap. Without that field a gap among the optical bands can also close, and a mode in it then isn't listed.", "local_modes": "In r²SCAN none was found about F#1, whose motion is shared among the host's own modes, or only weakly localised.", "light_atoms_in_r²SCAN": [{"atom": "F#1", "neighbours_Å": {"Si#2": 1.604, "Ti#3": 2.037}, "angle_between_them_°": 140, "principal_axes": [{"axis": "-0.09 0.06 0.99", "force_constant_eV/Å²": 39.4, "own_wavenumber_cm⁻¹": 751, "quartiles_cm⁻¹": [480, 850, 880]}, {"axis": "-0.23 -0.97 0.04", "force_constant_eV/Å²": 3.68, "own_wavenumber_cm⁻¹": 229, "quartiles_cm⁻¹": [120, 120, 260]}, {"axis": "0.97 -0.22 0.10", "force_constant_eV/Å²": 3.45, "own_wavenumber_cm⁻¹": 222, "quartiles_cm⁻¹": [150, 150, 250]}]}], "own_wavenumber_of_F#1_along_its_stiffest_axis": {"by_method_cm⁻¹": {"r²SCAN": 751, "HSE06": 754, "PBEsol": 676, "RPBE": 690}, "methods'_range_as_%_of_their_mean": 10.8}, "bonds_by_method_Å": {"F#1–Si#2": {"r²SCAN": 1.604, "HSE06": 1.603, "PBEsol": 1.637, "RPBE": 1.634}}, "host_crystal": {"primitive_cell_Å": ["3.0779 0.0000 0.0000", "-1.5390 2.6655 0.0000", "0.0000 0.0000 10.0772"], "supercell_matrices": {"96 sites": [[4, 2, 0], [-2, 2, 0], [1, 2, 1]]}}, "run_times": ["r²SCAN relaxation, force constants and local modes, in VASP, in the small cell (96 atoms): 1,388 s on 16 vCPUs (AMD EPYC).", "HSE06 relaxation and displacements, in VASP, in the small cell (96 atoms): 1,398 s on 32 vCPUs (Intel Xeon).", "PBEsol relaxation and displacements, in VASP, in the small cell (96 atoms): 548 s on 16 vCPUs (AMD EPYC).", "RPBE relaxation and displacements, in VASP, in the small cell (96 atoms): 367 s on 16 vCPUs (AMD EPYC).", "r²SCAN single point at another spin, in VASP, in the small cell (96 atoms): 200 s on 16 vCPUs (AMD EPYC)."]}